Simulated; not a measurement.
{"series": "Wet etching by HF₂⁻, with 2 further water molecules: MO₂(OH)–OMO₂OH", "what_changes": "the element M", "about": "These values are gathered from the members' own records, and the series may have further members that aren't given here. A pair of members is compared in the methods that have both. The methods disagree on it if two put it in opposite orders, each by more than any stated margin, and it's otherwise too close to tell if one is within that margin. Signs are counted likewise. A percentage is null where the mean size is within the margin. Agreement between methods doesn't show that they're right.", "quantities": [{"quantity": "the free-energy barrier at 25 °C, in kJ/mol, as the largest rise from the separate reactants, their complex or an intermediate", "methods_and_checks": ["Each cluster is a free molecule, whose name gives the bond that breaks after a dash, or as atoms 1 and 2 of its SMILES, and one step's rate isn't a film's etch rate. The functionals' values are def2-TZVPD single points by PySCF 2.15.1, in SMD water unless another continuum is named, on B3LYP-D4's structures, which a learned potential proposed, and with B3LYP-D4's vibrations. Any CCSD(T) is Psi4 1.11's DLPNO, with MP2's correction to the basis limit and ωB97M-V's solvation. The separate reactants are the cluster alone, and the etchant with its waters, each at 1 mol/L but for water, which is pure. Every method's barrier is along the path whose top is the lowest found by ωB97M-V, though it may start from a minimum beside that path, and every method's highest free energy is on that same path, which needn't be the lowest by the other methods. These calculations missed their check against measurements. ωB97M-V's barriers are 13 kJ/mol (17%) off on average for molecules in water, and order 49 of 53 clearly different pairs rightly, but its differences are about as far off as the measured ones are large. Against films' etch rates it's 27 kJ/mol (30%) off for Si, Ge and their compounds, and 44 (54%) too low for metals' oxides. It orders only 24 of 35 clear pairs of films rightly, and wrongly makes nitride faster than silica in dilute HF, and Ge slower than Si in H₂O₂.", "A metal starts with at most four neighbours here, fewer than it has in many solids, and so may react far more easily than its film. Its levels include its uptake of water, which is taken to be fast, so they aren't like for like with a nonmetal's. It can take up only the case's own few waters, which it shares with any second metal, so it may still have too few."], "members": [{"member": "MoO₂(OH)–OMoO₂OH", "note": "Binding first.", "ωB97M-V": 28.1, "PBE0-D3(BJ)": 27.7, "r²SCAN-D4": 28.4, "LC-ωPBE-D3(BJ)": 22.9, "ωB97M-V in C-PCM": 47.8}, {"member": "WO₂(OH)–OWO₂OH", "note": "Binding first. Its record lists a doubt.", "ωB97M-V": 38.2, "PBE0-D3(BJ)": 34.4, "r²SCAN-D4": 39.2, "LC-ωPBE-D3(BJ)": 36.9, "ωB97M-V in C-PCM": 39.7}], "agreement": {"margin": 4.0, "all methods": {"on_each_member's_sign": {"agree": 2, "disagree": 0}, "on_each_pair's_order": {"agree": 0, "disagree": 1}}, "PBE0-D3(BJ) against ωB97M-V": {"on_each_member's_sign": {"agree": 2, "disagree": 0}, "on_each_pair's_order": {"agree": 1, "disagree": 0}, "mean_difference": -2.1, "mean_absolute_difference_as_percent_of_the_mean_size": 6.3, "mean_absolute_difference_in_changes_between_members_as_percent_of_their_mean_size": 33.7}, "r²SCAN-D4 against ωB97M-V": {"on_each_member's_sign": {"agree": 2, "disagree": 0}, "on_each_pair's_order": {"agree": 1, "disagree": 0}, "mean_difference": 0.65, "mean_absolute_difference_as_percent_of_the_mean_size": 2.0, "mean_absolute_difference_in_changes_between_members_as_percent_of_their_mean_size": 6.9}, "LC-ωPBE-D3(BJ) against ωB97M-V": {"on_each_member's_sign": {"agree": 2, "disagree": 0}, "on_each_pair's_order": {"agree": 1, "disagree": 0}, "mean_difference": -3.25, "mean_absolute_difference_as_percent_of_the_mean_size": 9.8, "mean_absolute_difference_in_changes_between_members_as_percent_of_their_mean_size": 38.6}, "ωB97M-V in C-PCM against ωB97M-V": {"on_each_member's_sign": {"agree": 2, "disagree": 0}, "on_each_pair's_order": {"agree": 0, "disagree": 1}, "mean_difference": 10.6, "mean_absolute_difference_as_percent_of_the_mean_size": 32.0, "mean_absolute_difference_in_changes_between_members_as_percent_of_their_mean_size": 180.2}}}, {"quantity": "the path's highest free energy above the separate reactants at 25 °C, in kJ/mol", "methods_and_checks": ["Each cluster is a free molecule, whose name gives the bond that breaks after a dash, or as atoms 1 and 2 of its SMILES, and one step's rate isn't a film's etch rate. The functionals' values are def2-TZVPD single points by PySCF 2.15.1, in SMD water unless another continuum is named, on B3LYP-D4's structures, which a learned potential proposed, and with B3LYP-D4's vibrations. Any CCSD(T) is Psi4 1.11's DLPNO, with MP2's correction to the basis limit and ωB97M-V's solvation. The separate reactants are the cluster alone, and the etchant with its waters, each at 1 mol/L but for water, which is pure. Every method's barrier is along the path whose top is the lowest found by ωB97M-V, though it may start from a minimum beside that path, and every method's highest free energy is on that same path, which needn't be the lowest by the other methods. These calculations missed their check against measurements. ωB97M-V's barriers are 13 kJ/mol (17%) off on average for molecules in water, and order 49 of 53 clearly different pairs rightly, but its differences are about as far off as the measured ones are large. Against films' etch rates it's 27 kJ/mol (30%) off for Si, Ge and their compounds, and 44 (54%) too low for metals' oxides. It orders only 24 of 35 clear pairs of films rightly, and wrongly makes nitride faster than silica in dilute HF, and Ge slower than Si in H₂O₂.", "A metal starts with at most four neighbours here, fewer than it has in many solids, and so may react far more easily than its film. Its levels include its uptake of water, which is taken to be fast, so they aren't like for like with a nonmetal's. It can take up only the case's own few waters, which it shares with any second metal, so it may still have too few."], "members": [{"member": "MoO₂(OH)–OMoO₂OH", "ωB97M-V": -2.5, "PBE0-D3(BJ)": 8.8, "r²SCAN-D4": -13.9, "LC-ωPBE-D3(BJ)": 5.5, "ωB97M-V in C-PCM": -24.5}, {"member": "WO₂(OH)–OWO₂OH", "ωB97M-V": -25.8, "PBE0-D3(BJ)": -14.2, "r²SCAN-D4": -35.3, "LC-ωPBE-D3(BJ)": -19.2, "ωB97M-V in C-PCM": -63.9}], "agreement": {"margin": 4.0, "all methods": {"on_each_member's_sign": {"agree": 1, "disagree": 1}, "on_each_pair's_order": {"agree": 1, "disagree": 0}}, "PBE0-D3(BJ) against ωB97M-V": {"on_each_member's_sign": {"agree": 1, "disagree": 0, "too_close_to_tell": 1}, "on_each_pair's_order": {"agree": 1, "disagree": 0}, "mean_difference": 11.5, "mean_absolute_difference_as_percent_of_the_mean_size": 80.9, "mean_absolute_difference_in_changes_between_members_as_percent_of_their_mean_size": 1.3}, "r²SCAN-D4 against ωB97M-V": {"on_each_member's_sign": {"agree": 1, "disagree": 0, "too_close_to_tell": 1}, "on_each_pair's_order": {"agree": 1, "disagree": 0}, "mean_difference": -10.4, "mean_absolute_difference_as_percent_of_the_mean_size": 73.9, "mean_absolute_difference_in_changes_between_members_as_percent_of_their_mean_size": 8.2}, "LC-ωPBE-D3(BJ) against ωB97M-V": {"on_each_member's_sign": {"agree": 1, "disagree": 0, "too_close_to_tell": 1}, "on_each_pair's_order": {"agree": 1, "disagree": 0}, "mean_difference": 7.3, "mean_absolute_difference_as_percent_of_the_mean_size": 51.6, "mean_absolute_difference_in_changes_between_members_as_percent_of_their_mean_size": 6.0}, "ωB97M-V in C-PCM against ωB97M-V": {"on_each_member's_sign": {"agree": 1, "disagree": 0, "too_close_to_tell": 1}, "on_each_pair's_order": {"agree": 1, "disagree": 0}, "mean_difference": -30.0, "mean_absolute_difference_as_percent_of_the_mean_size": 212.4, "mean_absolute_difference_in_changes_between_members_as_percent_of_their_mean_size": 69.1}}}]}